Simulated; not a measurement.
{"formula": "Y2MnIr3", "space_group": "R-3m", "property": "magnetocrystalline anisotropy and orbital moments", "method": {"name": "r²SCAN with spin–orbit coupling, in the projected form, by second variation, summed by tetrahedra", "program": "dft", "known_error": "On 20 ferromagnetic metals in our tests, given their measured structures and orders, it had the measured easy direction for 16 and the anisotropy constant within a factor of two for 10, but another order can reverse its sign. r²SCAN has no unique form for spins that can tilt. On 60 random magnets with small cells, in the DFT code but with smearing, older PAW data and coarser k-meshes, the spin–orbit part in its multicollinear form, which we trust less, differed from the projected form's by a median of 21%, and had the other sign for 6. In the projected form, second variation came within 10% of self-consistent runs for 56 of the 58 of those that had both."}, "notes": ["With so heavy an element, second variation can be a third off a self-consistent result.", "The anisotropy is for 0 K, and includes the dipolar energy. We haven't tested the orbital moments against measurements.", "The remaining notes are on the crystal's structure and ground state.", "r²SCAN can give a metal moments that are too large, or that the real one lacks, and can choose the wrong order."], "caution": "Some of these results are doubtful; see the notes after them.", "values": {"anisotropy_constant_MJ_per_m3": -0.059, "anisotropy_energy_meV_per_magnetic_atom": -0.039, "easy_plane_at_right_angles_to": "c", "direction_is_clear_of_the_k_point_error": false, "spin_magnetisation_T": 0.34, "orbital_moments_μB": {"spins along c": {"Y": -0.014, "Mn": 0.02, "Ir": -0.023}, "spins along a": {"Y": 0.003, "Mn": 0.049, "Ir": -0.018}}}, "structure": {"cell": {"a": 5.481, "c": 12.281}, "sites": [["Y", "6c", 0, 0, 0.3739], ["Mn", "3a", 0, 0, 0], ["Ir", "9d", 0.5, 0, 0.5]], "relaxed_in": "r²SCAN", "starting_structure": "a guess, made by putting other elements into another crystal's structure, and relaxing or resizing it with learned potentials"}, "ground_state": {"method": "r²SCAN", "program": "dft", "energy_above_hull_meV_per_atom": 0, "magnetic_order": "ferromagnetic"}, "notes_on_the_results": {"notes": ["Spin–orbit coupling is added to the collinear state by second variation. In r²SCAN the spin moments within atomic spheres are Y −0.10, Mn 3.41, Ir 0.03 μB.", "The spins come out lying in the plane at right angles to c. Along c they cost 0.039 meV per magnetic atom more, so K = −0.059 MJ/m³, to within about 0.153 from the k-points and how they are summed. K is too near its error, so which direction is easier isn't settled.", "In meV per magnetic atom, the energy along a less that along c is made of +0.156 from spin–orbit coupling in second variation with smearing, −0.203 from removing the smearing and +0.008 from the dipolar fields between the atoms (without a sample's shape). Half the change in each element's spin–orbit energy is Y −0.055, Mn +0.168, Ir +0.324. That splits what two elements cause together equally between them, and would add up to the first part if second order were exact. Here the shares add up to +0.437, which is far from it, so they are at best a rough guide to which element causes the anisotropy.", "Orbital moments are means over a site's atoms, projected on orthogonalised (Löwdin) atomic orbitals, in second variation, and positive where parallel to the atom's spin.", "The anisotropy field 2|K|/M would be 0.43 T, but no field, magnetic hardness or energy product is given as a value, since K's sign isn't settled.", "The dipolar part is summed over the spin density of the run without spin–orbit coupling. It leaves out each atom's field on itself, taking an atom to be all the points that lie nearest to it. With touching spheres as the atoms, it would be +0.006 meV per magnetic atom, in place of +0.008.", "In its projected form, r²SCAN sees the spin density only along the direction that is being tested, so a tilt of the spins away from that direction has no exchange field.", "By the DFT code's own check, second variation's spin–orbit part may be off even in sign, through terms of higher order in the coupling or too coarse a k-mesh.", "The finest k-mesh has 9,261 points. The directions' energies are summed on it by tetrahedra, which have no smearing but converge more slowly with the k-mesh. The density, the spin and orbital moments and the elements' shares have a Gaussian smearing of 0.1 eV. The PAW data and the cutoff, of 627 eV, are the defaults of the DFT code.", "The remaining notes are on the crystal's structure and ground state.", "Learned potentials relaxed some other structures of this formula and put them higher, and DFT didn't calculate them, so one may still be lower."]}, "run_times": {"this_property": ["r²SCAN single point (6 atoms, 7×7×7 k-mesh, spin-polarised): 37 s on 4 vCPUs (Intel Xeon).", "NumPy and SciPy, dipolar sum over the spin density: 7 s on 4 vCPUs (Intel Xeon).", "r²SCAN single point with force-theorem magnetic anisotropy, continued from the converged state, 2 runs (6 atoms, 7×7×7 k-mesh, spin-polarised): 4.9 min (14×14×14 k-mesh for the non-self-consistent bands) and 9.7 min (21×21×21 k-mesh for the non-self-consistent bands) on 4 vCPUs (Intel Xeon).", "Together these used 61 vCPU-minutes."]}}